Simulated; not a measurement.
{"material": "Pm-3m YMg(100) on Cm ScAl₃N₄(010) [wurtzite (11-20)]", "family": "metals on semiconductors and insulators", "design": {"substrate": "ScAl3N4", "film": "YMg", "fit": 1}, "method": "One abrupt interface between two stoichiometric slabs in vacuum, at 0 K, with the film strained to the substrate. Indices are on the axes of each space group's standard setting. Each crystal was relaxed beforehand in r²SCAN+rVV10 in VASP. The learned potential PET-MAD ranked its faces and endings, and with D3 chose the arrangement, and but for magnetic metals and some other magnets set the film's thinning and inner displacements and each slab's far face, which DFT holds as they are. r²SCAN+rVV10 in our DFT code (PAW, 480 eV, dipole correction) relaxed up to 6 Å on each side of the interface, and the same atoms of each slab alone, for up to three pairs of endings. The values are those of the pair with the highest work of separation less the cost of its two cuts, which is the potential's less what the bare slabs gain in DFT. Band edges are those of the unstrained bulk crystals in HSE06, plus any spin–orbit shift from r²SCAN in VASP, lined up by the atoms' potentials in each slab's middle, and followed to the interface along any field there.", "check_against_measurements": {"summary": "The barriers were compared with published measurements on 249 pairs, whatever face was measured and with a pair's two barriers related by its measured gap, and were 0.45 eV off for electrons and 0.53 for holes (root mean square), with the largest misses on wide gaps. Their differences between two substrates under one metal beat predicting none, though for electrons only narrowly without the gaps of over 5 eV, but those between two metals on one substrate didn't: they were 0.44 eV off against 0.38, though 70% of those measured at 0.2 eV or more had the right sign. The works were compared with those of 62 pairs, mostly from liquid drops on ceramics or glass and then raised by 28% (the median by which the solid metals' calculated surface energies exceed their liquids' measured surface tensions), and were 0.76 J/m² too high on average, most of all on nitrides, SiC and diamond, and their differences were worse than predicting none (1.04 against 0.54 J/m²). The dipole is unchecked. Where two metals' barriers were calculated to differ by 0.65 eV or more, the measured difference was typically a third of that, so a ranking of metals is the calculation's, and may not hold in real contacts. The 25 electron barriers that were calculated at 0.6 eV or less, with 1.5 eV or more for holes, were 0.5 eV too low on average. About a fifth of the library was added after this comparison: most of its magnets, ordered alloys and semimetals, every crystal of over 24 atoms, and those with Pr, Nd or a noble gas. Eleven electron barriers with those metals, seven of them Cr's, were then 0.77 eV off, or 0.43 without Cr on BN, which was 2.2 eV too low. Three more were stopped unfinished.", "properties": {"electron barrier": {"bar": "missed, with an error in a change of substrate of 0.63 eV, against a bar of 0.40 and 1.31 for predicting no change", "least_change_taken_as_resolved": "0.65 eV"}, "hole barrier": {"bar": "missed, with an error in a change of substrate of 0.80 eV, against a bar of 0.40 and 1.71 for predicting no change", "least_change_taken_as_resolved": "0.8 eV"}}, "failed": {"a barrier's change between two metals on one substrate": "an error of 0.44 eV, against a bar of 0.40 and 0.38 for predicting no change", "work of separation": "an error in a change of 1.04 J/m², against a bar of 0.45 and 0.54 for predicting no change"}}, "known_limit": "Against measurements of liquid metals on crystals with a gap, this method's works of separation did worse than predicting no change. They are those of ideal, clean faces, and can be many times the measured ones, above all on diamond, SiC and nitrides. Our DFT code often warns that a k-mesh, which is shifted off Γ, lacks the crystal's symmetry. For 107 bulk crystals with that warning, the HSE06 gaps were within 0.1 eV of VASP's. Its effect on the slabs is untested.", "warnings": ["ScAl₃N₄ is a small ordered cell, which stands for a crystal whose mixed atoms are usually disordered. Its gap and band edges may differ from a random one's by a few tenths of an eV.", "Nothing tests how far the two crystals would react in time, or whether this interface could be grown. Other faces, endings or oxygen contents can give very different values."], "caution": "Some of these results are doubtful; see the notes after them.", "substrate": {"formula": "ScAl3N4", "space_group": "Cm", "lattice_lengths_A": [11.554, 3.202, 5.592], "face": "(010)", "cells_in_the_ending": 1, "outer_planes_before_relaxing": "ScAl₃N₄, ScAl₃N₄ at 1.6 Å", "on_the_relaxed_bare_face": "each element's outermost atom lies at a depth of 0.0 Å for Sc, 0.1 Å for N and 0.4 Å for Al", "hse06_gap_eV": 5.04, "r2scan_rvv10_gap_without_spin_orbit_coupling_eV": 4.23, "spin_orbit_coupling_included": false, "bare_ionisation_energy_eV": 6.02, "bare_electron_affinity_eV": 0.98}, "film": {"formula": "YMg", "space_group": "Pm-3m", "lattice_lengths_A": [3.802, 3.802, 3.802], "face": "(100)", "cells_in_the_ending": 1, "outer_planes_before_relaxing": "Y, Mg at 1.9 Å", "on_the_relaxed_bare_face": "each element's outermost atom lies at a depth of 0.0 Å for Y and 1.8 Å for Mg", "note": "The lattice lengths are the unstrained crystal's, and the bare levels the strained film's.", "bare_work_function_eV": 3.02}, "fit": "12 cells of YMg(100) on 3 of ScAl₃N₄(010), with [010] along [100], in 169.6 Å² and 384 atoms; the film is strained by +1.7% and −3.8% in the plane and +1.6% along its normal", "values": {"electron_barrier_eV": 1.88, "hole_barrier_eV": 3.16, "work_of_separation_J_per_m2": 2.17, "shortest_distance_across_A": 2.15, "interface_dipole_eV": 0.16}, "standard_errors": {}, "definitions": {"electron_barrier_eV": "The substrate's conduction edge less the Fermi level.", "hole_barrier_eV": "The Fermi level less the substrate's valence edge.", "work_of_separation_J_per_m2": "The energy to part the interface into two relaxed slabs, with the film still strained.", "shortest_distance_across_A": "The shortest distance between an atom of the substrate and one of the film.", "interface_dipole_eV": "How far joining raises the film's levels against the substrate's, from where a common vacuum level puts them."}, "search": ["the learned potential PET-MAD, with D3's dispersion, relaxed 32 placings of 2 pairs of endings, and has a work of separation of 2.24 J/m² for this one", "ScAl₃N₄ ends, before relaxing and in one cell of its face, in ScAl₃N₄, ScAl₃N₄ at 1.6 Å", "YMg ends, before relaxing and in one cell of its face, in Y, Mg at 1.9 Å", "ScAl₃N₄'s indices are on its ordered cell's axes, and its (010) is the (11-20) face of its parent wurtzite"], "other_endings": ["in the same DFT with YMg ending in Mg, Y at 1.9 Å, which ranks 0.76 J/m² behind: electron barrier 2.16 eV, hole barrier 2.88 eV, dipole +0.41 eV and work of separation 1.41 J/m², with a bare work function of 3.56 eV for YMg and Mg–N nearest across (its joined cell's furthest atom, of Mg, moved 1.96 Å; less sure, for a rearranged joined cell)"], "bonding": "shortest distance across 2.15 Å (Y–N, the film's atom first); contacts within 1.17 times their covalent radii and 0.7 Å of both atoms' shortest: Y–N 7.7 per nm² at 2.15–2.85 Å, Y–Al 1.8 per nm² at 2.91–2.97 Å, Mg–Sc 0.6 per nm² at 3.53 Å", "structure": {"cell_A": [[-5.592, 10.111, 0.0], [-11.184, -10.111, 0.0], [0.0, 0.0, 48.0]], "symbols": "Sc Al Al Al N N N N Sc Al Al Al N N N N Sc Al Al Al N N N N Sc Al Al Al N N N N Sc Al Al Al N N N N Sc Al Al Al N N N N Sc Al Al Al N N N N Sc Al Al Al N N N N Sc Al Al Al N N N N Sc Al Al Al N N N N Sc Al Al Al N N N N Sc Al Al Al N N N N Sc Al Al Al N N N N Sc Al Al Al N N N N Sc Al Al Al N N N N Sc Al Al Al N N N N Sc Al Al Al N N N N Sc Al Al Al N N N N Sc Al Al Al N N N N Sc Al Al Al N N N N Sc Al Al Al N N N N Sc Al Al Al N N N N Sc Al Al Al N N N N Sc Al Al Al N N N N Sc Al Al Al N N N N Sc Al Al Al N N N N Sc Al Al Al N N N N Sc Al Al Al N N N N Sc Al Al Al N N N N Sc Al Al Al N N N N Sc Al Al Al N N N N Sc Al Al Al N N N N Sc Al Al Al N N N N Sc Al Al Al N N N N Sc Al Al Al N N N N Sc Al Al Al N N N N Mg Y Mg Y Mg Y Mg Y Mg Y Mg Y Mg Y Mg Y Mg Y Mg Y Mg Y Mg Y Mg Y Mg Y Mg Y Mg Y Mg Y Mg Y Mg Y Mg Y Mg Y Mg Y Mg Y Mg Y Mg Y Mg Y Mg Y Mg Y Mg Y Mg Y Mg Y Mg Y Mg Y Mg Y Mg Y Mg Y Mg Y Mg Y Mg Y Mg Y Mg Y Mg Y Mg Y Mg Y Mg Y Mg Y Mg Y Mg Y", "substrate_atoms": 288, "positions_from_the_learned_potential_A": [[-8.47, 4.99, 7.16], [-6.7, 2.71, 7.74], [-8.17, 0.13, 7.61], [-6.78, 7.66, 7.64], [-6.54, 4.47, 7.44], [-8.33, 1.93, 7.52], [-1.04, -0.71, 7.24], [-8.4, 6.93, 7.52], [-5.57, -0.05, 8.83], [-3.72, -2.51, 8.98], [-5.61, -5.01, 8.93], [-9.35, 2.55, 8.98], [-3.59, -0.6, 8.97], [-5.59, -3.05, 8.99], [-9.46, 4.41, 8.85], [-11.18, 2.03, 9.03], [-8.41, 5.04, 10.51], [-6.5, 2.62, 10.62], [-8.34, 0.04, 10.58], [-6.55, 7.6, 10.6], [-6.41, 4.52, 10.58], [-8.36, 2.01, 10.58], [-1.01, -0.63, 10.51], [-8.4, 7.12, 10.6], [-5.59, -0.0, 12.16], [-3.69, -2.43, 12.16], [-5.56, -5.0, 12.16], [-9.32, 2.54, 12.16], [-3.59, -0.53, 12.16], [-5.55, -3.04, 12.16], [-9.43, 4.41, 12.16], [-11.18, 2.08, 12.16], [-8.39, 5.05, 13.77], [-6.48, 2.63, 13.77], [-8.35, 0.05, 13.77], [-6.53, 7.6, 13.77], [-6.39, 4.53, 13.77], [-8.35, 2.01, 13.77], [-1.04, -0.64, 13.77], [-8.39, 7.13, 13.77], [-5.59, -0.0, 15.37], [-3.69, -2.43, 15.37], [-5.56, -5.0, 15.37], [-9.32, 2.54, 15.37], [-3.59, -0.53, 15.37], [-5.55, -3.04, 15.37], [-9.43, 4.41, 15.37], [-11.18, 2.08, 15.37], [-8.39, 5.05, 16.97], [-6.48, 2.63, 16.97], [-8.35, 0.05, 16.97], [-6.53, 7.6, 16.97], [-6.39, 4.53, 16.97], [-8.35, 2.01, 16.97], [-1.04, -0.64, 16.97], [-8.39, 7.13, 16.97], [-5.59, -0.0, 18.57], [-3.69, -2.43, 18.57], [-5.56, -5.0, 18.57], [-9.32, 2.54, 18.57], [-3.59, -0.53, 18.57], [-5.55, -3.04, 18.57], [-9.43, 4.41, 18.57], [-11.18, 2.08, 18.57], [-8.39, 5.06, 20.17], [-6.49, 2.63, 20.13], [-8.36, 0.03, 20.17], [-6.53, 7.61, 20.14], [-6.41, 4.53, 20.16], [-8.36, 2.0, 20.17], [-1.03, -0.63, 20.19], [-8.38, 7.14, 20.16], [-5.6, 0.0, 21.77], [-3.69, -2.42, 21.72], [-11.15, 5.09, 21.73], [-9.34, 2.53, 21.73], [-3.6, -0.52, 21.77], [-5.54, -3.07, 21.73], [-9.42, 4.4, 21.82], [-11.18, 2.05, 21.73], [-8.45, 5.07, 23.45], [-6.54, 2.58, 23.27], [-8.38, -0.02, 23.38], [-6.52, 7.66, 23.3], [-6.49, 4.49, 23.3], [-8.37, 1.94, 23.34], [-1.04, -0.58, 23.45], [-8.34, 7.16, 23.31], [-5.66, -0.16, 25.02], [-3.58, -2.37, 24.88], [-5.62, -4.95, 24.89], [-9.37, 2.46, 24.85], [-3.6, -0.45, 24.99], [-5.42, -2.98, 24.82], [-9.54, 4.31, 25.06], [-11.14, 1.86, 24.82], [-2.88, 4.99, 7.16], [-12.29, -7.4, 7.74], [-2.58, 0.13, 7.61], [-12.37, -2.45, 7.64], [-12.13, -5.64, 7.44], [-2.73, 1.93, 7.52], [-12.22, -0.71, 7.24], [-14.0, -3.18, 7.52], [-5.57, 10.06, 8.83], [-14.91, -2.51, 8.98], [-5.61, 5.1, 8.93], [-3.76, 2.55, 8.98], [-14.77, -0.6, 8.97], [-5.59, 7.06, 8.99], [-3.86, 4.41, 8.85], [-5.59, 2.03, 9.03], [-2.82, 5.04, 10.51], [-12.09, -7.5, 10.62], [-2.75, 0.04, 10.58], [-12.14, -2.51, 10.6], [-12.0, -5.59, 10.58], [-2.77, 2.01, 10.58], [-12.2, -0.63, 10.51], [-13.99, -2.99, 10.6], [-16.77, -0.0, 12.16], [-14.87, -2.43, 12.16], [-5.56, 5.11, 12.16], [-3.73, 2.54, 12.16], [-14.78, -0.53, 12.16], [-5.55, 7.07, 12.16], [-3.83, 4.41, 12.16], [-5.59, 2.08, 12.16], [-13.98, -5.06, 13.77], [-12.07, -7.49, 13.77], [-2.76, 0.05, 13.77], [-12.12, -2.51, 13.77], [-11.98, -5.58, 13.77], [-2.76, 2.01, 13.77], [-12.22, -0.64, 13.77], [-13.98, -2.98, 13.77], [-16.77, -0.0, 15.37], [-14.87, -2.43, 15.37], [-5.56, 5.11, 15.37], [-3.73, 2.54, 15.37], [-14.78, -0.53, 15.37], [-5.55, 7.07, 15.37], [-3.83, 4.41, 15.37], [-5.59, 2.08, 15.37], [-13.98, -5.06, 16.97], [-12.07, -7.49, 16.97], [-2.76, 0.05, 16.97], [-12.12, -2.51, 16.97], [-11.98, -5.58, 16.97], [-2.76, 2.01, 16.97], [-12.22, -0.64, 16.97], [-13.98, -2.98, 16.97], [-16.77, -0.0, 18.57], [-14.87, -2.43, 18.57], [-5.56, 5.11, 18.57], [-3.73, 2.54, 18.57], [-14.78, -0.53, 18.57], [-5.55, 7.07, 18.57], [-3.83, 4.41, 18.57], [-5.59, 2.08, 18.57], [-2.8, 5.05, 20.18], [-12.08, -7.49, 20.14], [-2.76, 0.05, 20.16], [-12.12, -2.51, 20.14], [-11.99, -5.59, 20.16], [-2.76, 2.02, 20.17], [-12.21, -0.64, 20.2], [-13.98, -2.98, 20.16], [-16.77, 0.01, 21.78], [-14.88, -2.44, 21.73], [-5.58, 5.11, 21.73], [-3.76, 2.57, 21.72], [-14.77, -0.53, 21.78], [-5.56, 7.08, 21.75], [-3.84, 4.44, 21.83], [-5.6, 2.08, 21.72], [-2.84, 5.03, 23.48], [-12.08, -7.49, 23.33], [-2.77, 0.09, 23.35], [-12.15, -2.53, 23.33], [-12.03, -5.6, 23.31], [-2.77, 2.04, 23.35], [-12.22, -0.67, 23.48], [-13.99, -3.01, 23.35], [-0.06, 0.08, 25.08], [-14.94, -2.43, 24.86], [-5.73, 5.19, 24.86], [-3.89, 2.54, 24.81], [-14.86, -0.54, 24.95], [-5.56, 7.09, 24.85], [-4.06, 4.38, 25.05], [-5.66, 1.9, 24.79], [-8.47, -5.12, 7.16], [-12.29, 2.71, 7.74], [-13.76, 0.13, 7.61], [-6.78, -2.45, 7.64], [-6.54, -5.64, 7.44], [-13.92, 1.93, 7.52], [-6.63, -0.71, 7.24], [-8.41, -3.18, 7.52], [-11.16, -0.05, 8.83], [-9.32, -2.51, 8.98], [-11.2, -5.01, 8.93], [-9.35, -7.56, 8.98], [-9.18, -0.6, 8.97], [-11.18, -3.05, 8.99], [-9.46, -5.7, 8.85], [-11.18, -8.08, 9.03], [-8.41, -5.07, 10.51], [-12.09, 2.62, 10.62], [-13.94, 0.04, 10.58], [-6.55, -2.51, 10.6], [-6.41, -5.59, 10.58], [-13.96, 2.01, 10.58], [-6.6, -0.63, 10.51], [-8.4, -2.99, 10.6], [-11.18, -0.0, 12.16], [-9.28, -2.43, 12.16], [-11.15, -5.0, 12.16], [-9.32, -7.57, 12.16], [-9.19, -0.53, 12.16], [-11.14, -3.04, 12.16], [-9.43, -5.7, 12.16], [-11.18, -8.03, 12.16], [-8.39, -5.06, 13.77], [-12.07, 2.63, 13.77], [-13.94, 0.05, 13.77], [-6.53, -2.51, 13.77], [-6.39, -5.58, 13.77], [-13.94, 2.01, 13.77], [-6.63, -0.64, 13.77], [-8.39, -2.98, 13.77], [-11.18, -0.0, 15.37], [-9.28, -2.43, 15.37], [-11.15, -5.0, 15.37], [-9.32, -7.57, 15.37], [-9.19, -0.53, 15.37], [-11.14, -3.04, 15.37], [-9.43, -5.7, 15.37], [-11.18, -8.03, 15.37], [-8.39, -5.06, 16.97], [-12.07, 2.63, 16.97], [-13.94, 0.05, 16.97], [-6.53, -2.51, 16.97], [-6.39, -5.58, 16.97], [-13.94, 2.01, 16.97], [-6.63, -0.64, 16.97], [-8.39, -2.98, 16.97], [-11.18, -0.0, 18.57], [-9.28, -2.43, 18.57], [-11.15, -5.0, 18.57], [-9.32, -7.57, 18.57], [-9.19, -0.53, 18.57], [-11.14, -3.04, 18.57], [-9.43, -5.7, 18.57], [-11.18, -8.03, 18.57], [-8.39, -5.07, 20.18], [-12.08, 2.61, 20.14], [-13.94, 0.04, 20.16], [-6.53, -2.51, 20.14], [-6.4, -5.59, 20.16], [-13.95, 2.01, 20.17], [-6.63, -0.65, 20.18], [-8.39, -2.99, 20.16], [-11.19, -0.03, 21.81], [-9.29, -2.47, 21.72], [-11.15, -5.01, 21.73], [-9.33, -7.57, 21.73], [-9.2, -0.57, 21.78], [-11.16, -3.05, 21.76], [-9.42, -5.7, 21.83], [-11.18, -8.04, 21.75], [-8.41, -5.13, 23.47], [-12.05, 2.57, 23.31], [-13.94, 0.03, 23.37], [-6.51, -2.54, 23.29], [-6.41, -5.63, 23.33], [-13.91, 2.0, 23.34], [-6.65, -0.69, 23.38], [-8.36, -3.06, 23.31], [-11.18, -0.2, 25.13], [-9.32, -2.54, 24.84], [-11.21, -4.98, 24.84], [-9.28, -7.59, 24.88], [-9.17, -0.68, 25.04], [-11.16, -3.08, 24.88], [-9.51, -5.73, 25.22], [-11.12, -8.03, 24.89], [-6.66, -2.89, 40.84], [-5.97, -0.36, 38.87], [-6.67, -2.89, 36.93], [-5.97, -0.36, 35.03], [-6.67, -2.89, 33.1], [-5.99, -0.36, 30.77], [-7.01, -3.15, 29.65], [-5.59, -2.83, 27.05], [-9.93, -4.58, 40.84], [-9.23, -2.05, 38.87], [-9.93, -4.58, 36.93], [-9.23, -2.05, 35.03], [-9.93, -4.58, 33.1], [-9.4, -1.8, 31.05], [-10.04, -4.65, 29.5], [-8.51, -0.93, 27.21], [-13.19, -6.26, 40.84], [-12.49, -3.73, 38.87], [-13.19, -6.26, 36.93], [-12.49, -3.73, 35.03], [-13.19, -6.26, 33.1], [-12.52, -3.55, 31.12], [-13.07, -6.31, 29.56], [-11.88, -3.19, 27.06], [-5.27, 2.16, 40.84], [-4.57, 4.69, 38.87], [-5.27, 2.17, 36.93], [-4.57, 4.69, 35.03], [-5.27, 2.17, 33.1], [-4.44, 4.76, 31.33], [-4.89, 2.38, 29.4], [-3.5, 4.64, 27.09], [-10.39, 3.85, 40.84], [-9.69, 6.38, 38.87], [-10.39, 3.85, 36.93], [-9.7, 6.38, 35.03], [-10.4, 3.85, 33.1], [-9.67, 6.34, 31.29], [-10.85, 4.28, 29.3], [-8.77, 4.93, 26.96], [-13.65, 2.16, 40.84], [-7.37, -5.42, 38.87], [-13.65, 2.17, 36.93], [-7.37, -5.42, 35.03], [-13.66, 2.17, 33.1], [-7.5, -5.52, 31.4], [-13.96, 2.43, 29.09], [-8.34, -4.96, 26.95], [-11.32, -9.63, 40.84], [-10.63, -7.1, 38.87], [-11.33, -9.63, 36.93], [-10.63, -7.1, 35.03], [-11.33, -9.63, 33.1], [-10.65, -7.26, 31.25], [-0.21, 0.25, 28.86], [-11.21, -7.1, 27.0], [-3.4, -1.21, 40.84], [-2.71, 1.32, 38.87], [-3.4, -1.2, 36.93], [-2.71, 1.32, 35.03], [-3.41, -1.2, 33.1], [-2.63, 1.09, 31.13], [-3.23, -1.79, 29.13], [-3.13, 0.46, 27.03], [-8.53, 0.48, 40.84], [-7.83, 3.01, 38.87], [-8.53, 0.48, 36.93], [-7.83, 3.01, 35.03], [-8.53, 0.48, 33.1], [-7.81, 3.01, 31.2], [-9.05, 1.87, 28.51], [-6.37, 2.54, 26.75], [-11.79, -1.21, 40.84], [-11.09, 1.32, 38.87], [-11.79, -1.2, 36.93], [-11.09, 1.32, 35.03], [-11.79, -1.2, 33.1], [-11.17, 1.49, 31.12], [-11.55, -0.49, 28.7], [-11.7, 2.53, 26.83], [-15.05, -2.89, 40.84], [-14.36, -0.36, 38.87], [-15.05, -2.89, 36.93], [-14.36, -0.36, 35.03], [-15.06, -2.89, 33.1], [-14.31, -0.31, 31.04], [-14.96, -2.85, 29.05], [-14.3, -0.26, 27.07], [-7.13, 5.53, 40.84], [-6.43, 8.06, 38.87], [-7.13, 5.54, 36.93], [-6.43, 8.06, 35.03], [-7.13, 5.54, 33.1], [-6.31, 8.01, 31.14], [-6.66, 5.27, 29.28], [-6.3, 7.45, 26.95]], "relaxed_positions_A": [[-8.47, 4.99, 7.16], [-6.7, 2.71, 7.74], [-8.17, 0.13, 7.61], [-6.78, 7.66, 7.64], [-6.54, 4.47, 7.44], [-8.33, 1.93, 7.52], [-1.04, -0.71, 7.24], [-8.4, 6.93, 7.52], [-5.57, -0.05, 8.83], [-3.72, -2.51, 8.98], [-5.61, -5.01, 8.93], [-9.35, 2.55, 8.98], [-3.59, -0.6, 8.97], [-5.59, -3.05, 8.99], [-9.46, 4.41, 8.85], [-11.18, 2.03, 9.03], [-8.41, 5.04, 10.51], [-6.5, 2.62, 10.62], [-8.34, 0.04, 10.58], [-6.55, 7.6, 10.6], [-6.41, 4.52, 10.58], [-8.36, 2.01, 10.58], [-1.01, -0.63, 10.51], [-8.4, 7.12, 10.6], [-5.59, -0.0, 12.16], [-3.69, -2.43, 12.16], [-5.56, -5.0, 12.16], [-9.32, 2.54, 12.16], [-3.59, -0.53, 12.16], [-5.55, -3.04, 12.16], [-9.43, 4.41, 12.16], [-11.18, 2.08, 12.16], [-8.39, 5.05, 13.77], [-6.48, 2.63, 13.77], [-8.35, 0.05, 13.77], [-6.53, 7.6, 13.77], [-6.39, 4.53, 13.77], [-8.35, 2.01, 13.77], [-1.04, -0.64, 13.77], [-8.39, 7.13, 13.77], [-5.59, -0.0, 15.37], [-3.69, -2.43, 15.37], [-5.56, -5.0, 15.37], [-9.32, 2.54, 15.37], [-3.59, -0.53, 15.37], [-5.55, -3.04, 15.37], [-9.43, 4.41, 15.37], [-11.18, 2.08, 15.37], [-8.39, 5.05, 16.97], [-6.48, 2.63, 16.97], [-8.35, 0.05, 16.97], [-6.53, 7.6, 16.97], [-6.39, 4.53, 16.97], [-8.35, 2.01, 16.97], [-1.04, -0.64, 16.97], [-8.39, 7.13, 16.97], [-5.59, -0.0, 18.57], [-3.69, -2.43, 18.57], [-5.56, -5.0, 18.57], [-9.32, 2.54, 18.57], [-3.59, -0.53, 18.57], [-5.55, -3.04, 18.57], [-9.43, 4.41, 18.57], [-11.18, 2.08, 18.57], [-8.4, 5.04, 20.2], [-6.5, 2.63, 20.14], [-8.36, 0.04, 20.18], [-6.53, 7.61, 20.15], [-6.4, 4.53, 20.15], [-8.36, 2.01, 20.17], [-1.04, -0.62, 20.19], [-8.39, 7.12, 20.15], [-5.61, 0.0, 21.8], [-3.7, -2.43, 21.73], [-11.16, 5.09, 21.74], [-9.35, 2.53, 21.76], [-3.62, -0.52, 21.76], [-5.55, -3.07, 21.72], [-9.42, 4.41, 21.84], [-11.19, 2.03, 21.72], [-8.48, 5.06, 23.52], [-6.55, 2.59, 23.27], [-8.39, -0.04, 23.4], [-6.54, 7.66, 23.31], [-6.51, 4.51, 23.29], [-8.37, 1.93, 23.33], [-1.07, -0.58, 23.43], [-8.36, 7.14, 23.29], [-5.71, -0.14, 25.05], [-3.58, -2.38, 24.87], [-5.68, -4.99, 24.88], [-9.35, 2.41, 24.89], [-3.64, -0.47, 25.0], [-5.42, -3.05, 24.8], [-9.62, 4.25, 25.07], [-11.14, 1.8, 24.81], [-2.88, 4.99, 7.16], [-12.29, -7.4, 7.74], [-2.58, 0.13, 7.61], [-12.37, -2.45, 7.64], [-12.13, -5.64, 7.44], [-2.73, 1.93, 7.52], [-12.22, -0.71, 7.24], [-14.0, -3.18, 7.52], [-5.57, 10.06, 8.83], [-14.91, -2.51, 8.98], [-5.61, 5.1, 8.93], [-3.76, 2.55, 8.98], [-14.77, -0.6, 8.97], [-5.59, 7.06, 8.99], [-3.86, 4.41, 8.85], [-5.59, 2.03, 9.03], [-2.82, 5.04, 10.51], [-12.09, -7.5, 10.62], [-2.75, 0.04, 10.58], [-12.14, -2.51, 10.6], [-12.0, -5.59, 10.58], [-2.77, 2.01, 10.58], [-12.2, -0.63, 10.51], [-13.99, -2.99, 10.6], [-16.77, -0.0, 12.16], [-14.87, -2.43, 12.16], [-5.56, 5.11, 12.16], [-3.73, 2.54, 12.16], [-14.78, -0.53, 12.16], [-5.55, 7.07, 12.16], [-3.83, 4.41, 12.16], [-5.59, 2.08, 12.16], [-13.98, -5.06, 13.77], [-12.07, -7.49, 13.77], [-2.76, 0.05, 13.77], [-12.12, -2.51, 13.77], [-11.98, -5.58, 13.77], [-2.76, 2.01, 13.77], [-12.22, -0.64, 13.77], [-13.98, -2.98, 13.77], [-16.77, -0.0, 15.37], [-14.87, -2.43, 15.37], [-5.56, 5.11, 15.37], [-3.73, 2.54, 15.37], [-14.78, -0.53, 15.37], [-5.55, 7.07, 15.37], [-3.83, 4.41, 15.37], [-5.59, 2.08, 15.37], [-13.98, -5.06, 16.97], [-12.07, -7.49, 16.97], [-2.76, 0.05, 16.97], [-12.12, -2.51, 16.97], [-11.98, -5.58, 16.97], [-2.76, 2.01, 16.97], [-12.22, -0.64, 16.97], [-13.98, -2.98, 16.97], [-16.77, -0.0, 18.57], [-14.87, -2.43, 18.57], [-5.56, 5.11, 18.57], [-3.73, 2.54, 18.57], [-14.78, -0.53, 18.57], [-5.55, 7.07, 18.57], [-3.83, 4.41, 18.57], [-5.59, 2.08, 18.57], [-2.81, 5.04, 20.21], [-12.08, -7.49, 20.16], [-2.76, 0.07, 20.17], [-12.12, -2.51, 20.16], [-11.99, -5.59, 20.15], [-2.77, 2.03, 20.17], [-12.21, -0.64, 20.19], [-13.98, -2.99, 20.16], [-16.77, -0.01, 21.8], [-14.88, -2.45, 21.75], [-5.59, 5.13, 21.75], [-3.76, 2.58, 21.74], [-14.77, -0.54, 21.78], [-5.56, 7.09, 21.74], [-3.85, 4.45, 21.85], [-5.6, 2.08, 21.71], [-2.87, 4.99, 23.56], [-12.08, -7.51, 23.34], [-2.8, 0.09, 23.37], [-12.16, -2.56, 23.36], [-12.05, -5.61, 23.29], [-2.78, 2.04, 23.33], [-12.24, -0.69, 23.46], [-14.01, -3.04, 23.35], [-0.09, 0.01, 25.09], [-14.93, -2.46, 24.91], [-5.77, 5.23, 24.87], [-3.85, 2.47, 24.86], [-14.88, -0.56, 24.95], [-5.59, 7.12, 24.86], [-4.14, 4.33, 25.1], [-5.66, 1.88, 24.75], [-8.47, -5.12, 7.16], [-12.29, 2.71, 7.74], [-13.76, 0.13, 7.61], [-6.78, -2.45, 7.64], [-6.54, -5.64, 7.44], [-13.92, 1.93, 7.52], [-6.63, -0.71, 7.24], [-8.41, -3.18, 7.52], [-11.16, -0.05, 8.83], [-9.32, -2.51, 8.98], [-11.2, -5.01, 8.93], [-9.35, -7.56, 8.98], [-9.18, -0.6, 8.97], [-11.18, -3.05, 8.99], [-9.46, -5.7, 8.85], [-11.18, -8.08, 9.03], [-8.41, -5.07, 10.51], [-12.09, 2.62, 10.62], [-13.94, 0.04, 10.58], [-6.55, -2.51, 10.6], [-6.41, -5.59, 10.58], [-13.96, 2.01, 10.58], [-6.6, -0.63, 10.51], [-8.4, -2.99, 10.6], [-11.18, -0.0, 12.16], [-9.28, -2.43, 12.16], [-11.15, -5.0, 12.16], [-9.32, -7.57, 12.16], [-9.19, -0.53, 12.16], [-11.14, -3.04, 12.16], [-9.43, -5.7, 12.16], [-11.18, -8.03, 12.16], [-8.39, -5.06, 13.77], [-12.07, 2.63, 13.77], [-13.94, 0.05, 13.77], [-6.53, -2.51, 13.77], [-6.39, -5.58, 13.77], [-13.94, 2.01, 13.77], [-6.63, -0.64, 13.77], [-8.39, -2.98, 13.77], [-11.18, -0.0, 15.37], [-9.28, -2.43, 15.37], [-11.15, -5.0, 15.37], [-9.32, -7.57, 15.37], [-9.19, -0.53, 15.37], [-11.14, -3.04, 15.37], [-9.43, -5.7, 15.37], [-11.18, -8.03, 15.37], [-8.39, -5.06, 16.97], [-12.07, 2.63, 16.97], [-13.94, 0.05, 16.97], [-6.53, -2.51, 16.97], [-6.39, -5.58, 16.97], [-13.94, 2.01, 16.97], [-6.63, -0.64, 16.97], [-8.39, -2.98, 16.97], [-11.18, -0.0, 18.57], [-9.28, -2.43, 18.57], [-11.15, -5.0, 18.57], [-9.32, -7.57, 18.57], [-9.19, -0.53, 18.57], [-11.14, -3.04, 18.57], [-9.43, -5.7, 18.57], [-11.18, -8.03, 18.57], [-8.4, -5.08, 20.2], [-12.08, 2.61, 20.15], [-13.94, 0.05, 20.17], [-6.53, -2.51, 20.15], [-6.4, -5.6, 20.15], [-13.95, 2.02, 20.17], [-6.63, -0.64, 20.18], [-8.39, -3.01, 20.15], [-11.19, -0.05, 21.84], [-9.29, -2.48, 21.74], [-11.17, -5.01, 21.75], [-9.34, -7.57, 21.76], [-9.2, -0.58, 21.77], [-11.16, -3.06, 21.75], [-9.43, -5.7, 21.84], [-11.19, -8.05, 21.74], [-8.43, -5.15, 23.52], [-12.06, 2.55, 23.32], [-13.96, 0.02, 23.4], [-6.52, -2.56, 23.31], [-6.44, -5.65, 23.3], [-13.93, 2.0, 23.35], [-6.65, -0.7, 23.39], [-8.37, -3.1, 23.29], [-11.2, -0.26, 25.14], [-9.27, -2.59, 24.88], [-11.26, -5.0, 24.87], [-9.28, -7.63, 24.93], [-9.17, -0.7, 25.02], [-11.15, -3.08, 24.91], [-9.57, -5.75, 25.24], [-11.13, -8.08, 24.88], [-6.66, -2.96, 40.87], [-5.96, -0.43, 38.9], [-6.66, -2.96, 36.96], [-5.96, -0.43, 35.06], [-6.66, -2.96, 33.12], [-6.0, -0.39, 30.97], [-6.9, -3.17, 29.69], [-5.61, -2.87, 27.01], [-9.92, -4.64, 40.87], [-9.23, -2.12, 38.9], [-9.92, -4.64, 36.96], [-9.23, -2.11, 35.06], [-9.93, -4.64, 33.12], [-9.39, -1.88, 31.04], [-10.07, -4.75, 29.55], [-8.49, -0.93, 27.21], [-13.18, -6.33, 40.87], [-12.49, -3.8, 38.9], [-13.19, -6.33, 36.96], [-12.49, -3.8, 35.06], [-13.19, -6.33, 33.12], [-12.54, -3.58, 31.13], [-13.05, -6.34, 29.63], [-11.92, -3.18, 27.09], [-5.26, 2.1, 40.87], [-4.56, 4.63, 38.9], [-5.26, 2.1, 36.96], [-4.57, 4.63, 35.06], [-5.27, 2.1, 33.12], [-4.46, 4.67, 31.36], [-4.99, 2.26, 29.36], [-3.42, 4.54, 27.11], [-10.39, 3.78, 40.87], [-9.69, 6.31, 38.9], [-10.39, 3.78, 36.96], [-9.69, 6.31, 35.06], [-10.39, 3.79, 33.12], [-9.64, 6.26, 31.36], [-10.84, 4.21, 29.33], [-8.83, 4.89, 26.96], [-13.65, 2.1, 40.87], [-7.36, -5.49, 38.9], [-13.65, 2.1, 36.96], [-7.36, -5.48, 35.06], [-13.65, 2.1, 33.12], [-7.47, -5.57, 31.44], [-13.91, 2.32, 29.15], [-8.41, -4.98, 26.97], [-11.32, -9.7, 40.87], [-10.62, -7.17, 38.9], [-11.32, -9.7, 36.96], [-10.62, -7.17, 35.06], [-11.32, -9.7, 33.12], [-10.62, -7.35, 31.28], [-0.25, 0.15, 28.93], [-11.28, -7.21, 26.99], [-3.4, -1.27, 40.87], [-2.7, 1.26, 38.9], [-3.4, -1.27, 36.96], [-2.7, 1.26, 35.06], [-3.4, -1.27, 33.12], [-2.66, 1.07, 31.2], [-3.3, -1.73, 29.28], [-3.12, 0.44, 27.06], [-8.52, 0.41, 40.87], [-7.83, 2.94, 38.9], [-8.52, 0.41, 36.96], [-7.83, 2.94, 35.06], [-8.53, 0.41, 33.12], [-7.81, 2.96, 31.3], [-8.97, 1.92, 28.52], [-6.32, 2.74, 26.65], [-11.79, -1.27, 40.87], [-11.09, 1.26, 38.9], [-11.79, -1.27, 36.96], [-11.09, 1.26, 35.06], [-11.79, -1.27, 33.12], [-11.15, 1.41, 31.2], [-11.57, -0.42, 28.66], [-11.71, 2.54, 26.79], [-15.05, -2.96, 40.87], [-14.35, -0.43, 38.9], [-15.05, -2.96, 36.96], [-14.35, -0.43, 35.06], [-15.05, -2.96, 33.12], [-14.32, -0.38, 31.08], [-15.02, -2.91, 29.09], [-14.33, -0.3, 27.1], [-7.13, 5.47, 40.87], [-6.43, 8.0, 38.9], [-7.13, 5.47, 36.96], [-6.43, 8.0, 35.06], [-7.13, 5.47, 33.12], [-6.34, 7.95, 31.22], [-6.72, 5.22, 29.32], [-6.4, 7.41, 26.99]], "largest_force_eV_per_A": 0.076}, "notes_on_the_results": {"warnings": ["The joined cell has rearranged, moving an atom of Y in YMg by 2.5 Å, and another search could end elsewhere."]}, "run_times": ["structure search with the learned potential PET-MAD and D3 (384 atoms): 1,079 s on 16 vCPUs (AMD EPYC).", "r²SCAN+rVV10 potentials and edges of a bulk crystal in our DFT code (8 atoms): 4 s on 16 vCPUs (AMD EPYC).", "HSE06 band edges of a bulk crystal in our DFT code (8 atoms): 8 s on 16 vCPUs (AMD EPYC).", "r²SCAN+rVV10 relaxation of a slab in our DFT code, 6 runs (96 to 384 atoms): 156 to 5,134 s each on 16 vCPUs (Intel Xeon).", "r²SCAN+rVV10 single point of a slab in our DFT code, 2 runs (384 atoms): 565 to 678 s each on 60 vCPUs (Intel Xeon).", "r²SCAN+rVV10 single point of a slab in our DFT code, 3 runs (96 to 288 atoms): 137 to 252 s each on 16 vCPUs (Intel Xeon)."]}